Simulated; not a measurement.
{"title": "Ordered monolayers of R–SH (R = 11-aminoundecyl) on bare Ir(111)", "method": "Plane-wave PAW DFT in VASP 6.6.1, at 0 K with no vibrations. rev-vdW-DF2 relaxed the structures, and r²SCAN+rVV10, optB88-vdW and BEEF-vdW are single points on those. The three vdW-DFs use VASP's recommended PAW datasets at 500 eV, and r²SCAN+rVV10 harder ones at 600 eV. The single points have real-space projectors, a dipole correction and on a metal a finer mesh of k-points than the relaxations. Smearing is Gaussian, of 0.15 eV on a metal and otherwise 0.03, and energies are extrapolated to none. At each density, rigid molecules with extended chains were packed from random starts, the learned potential PET-MAD-S with D3 relaxed and varied the best of those, and DFT relaxed the lowest few. The free molecule is the lowest of up to four conformers, with its chain extended.", "known_errors": "This kind of calculation missed our marks against measured monolayers, each of which was compared at its measured density, or else at the one with the lowest energy per molecule. For 33 layers the change of work function was off by 0.5 to 0.6 eV (69 to 87%, by the functional), mostly too negative, which is about as poor as guessing one value. Only 8 of those were measured from a clean face, and there rev-vdW-DF2 was off by 0.4 eV (56%). The tilts of 22 were off by 23° (109%), mostly too large. The thicknesses of 13 were off by 18%, and the densities of 18 by 19%, both mostly too small. The energies are unchecked. A second, harder search of 55 random layers found a packing over 0.1 eV lower for 3 of them, by up to 0.3 eV (16%). It moved their changes of work function, which depend strongly on the packing, by about 0.14 eV (12%) on average, and by up to 1.6 eV. Finer k-points moved 16 layers' energies by at most 0.02 eV (0.3% on average). The layer is a perfect crystal with at most three molecules in its cell, on a flat face. So small a cell can space the heads unevenly, which overstates a layer's crowding. A real layer has disordered chains, domains and pinholes, and may rebuild the face, as thiolates do on Cu, Ag and Au by binding adatoms. The search started from the stated form of the head, with acidic protons free to move, so another form may be lower. No barrier to forming the layer, or to its falling apart, was calculated. The energies leave out the entropy that a gas loses on binding, and any solvent, so they don't by themselves say which density forms. ", "face": {"name": "bare Ir(111)", "made": "The slab was cut from the bulk crystal, with 4 atomic layers. The lowest 2 are held at the bulk's places. It keeps the lattice constants of r²SCAN+rVV10, and was relaxed again in each layer's own cell."}, "molecule": {"formula": "C₁₁H₂₅NS", "smiles": "SCCCCCCCCCCCN", "R": "11-aminoundecyl"}, "equation": "R–SH → RS* + ½ H₂", "notation": "* marks what is on the face, and a negative energy is downhill from the clean face and the gas. A tilt is from the face's normal, and the thickness runs from the clean face's highest atom to each molecule's highest, both other than H, and is averaged over the cell's molecules. The change of work function is that of the vacuum level over the face, against that under the slab.", "layers": [{"molecules_per_nm²": 5.24, "area_per_molecule_Å²": 19.1, "molecules_in_the_cell": 1, "k_points": "10×10", "energy_of_the_equation_per_molecule_eV": {"rev-vdW-DF2": -2.53, "r²SCAN+rVV10": -2.65, "optB88-vdW": -2.83, "BEEF-vdW": -2.12}, "energy_per_area_in_rev-vdW-DF2_eV_per_nm²": -13.3, "change_of_work_function_eV": {"rev-vdW-DF2": -2.67, "r²SCAN+rVV10": -2.67, "optB88-vdW": -2.61, "BEEF-vdW": -2.47}, "work_function_of_the_clean_slab_eV": {"rev-vdW-DF2": 5.79, "r²SCAN+rVV10": 5.64, "optB88-vdW": 5.77, "BEEF-vdW": 5.72}, "tilt_of_each_tail_degrees": [4], "thickness_Å": 17.1, "gauche_bonds_within_the_cell's_tails": 0, "each_molecule's_bonds_to_the_face_Å": ["S–Ir 2.35, S–Ir 2.35, S–Ir 2.96"], "packings_relaxed_with_the_potential": 53, "DFT's_other_packings_above_it_eV_per_molecule": [0.0, 0.01]}, {"molecules_per_nm²": 4.49, "area_per_molecule_Å²": 22.3, "molecules_in_the_cell": 2, "k_points": "5×9", "energy_of_the_equation_per_molecule_eV": {"rev-vdW-DF2": -2.72, "r²SCAN+rVV10": -2.89, "optB88-vdW": -3.03, "BEEF-vdW": -2.09}, "energy_per_area_in_rev-vdW-DF2_eV_per_nm²": -12.2, "change_of_work_function_eV": {"rev-vdW-DF2": -2.36, "r²SCAN+rVV10": -2.35, "optB88-vdW": -2.3, "BEEF-vdW": -2.18}, "work_function_of_the_clean_slab_eV": {"rev-vdW-DF2": 5.78, "r²SCAN+rVV10": 5.64, "optB88-vdW": 5.77, "BEEF-vdW": 5.72}, "tilt_of_each_tail_degrees": [39, 39], "thickness_Å": 13.8, "gauche_bonds_within_the_cell's_tails": 0, "each_molecule's_bonds_to_the_face_Å": ["S–Ir 2.34, S–Ir 2.38, S–Ir 2.94", "S–Ir 2.34, S–Ir 2.35"], "packings_relaxed_with_the_potential": 80, "DFT's_other_packings_above_it_eV_per_molecule": [0.02, 0.2]}, {"molecules_per_nm²": 3.93, "area_per_molecule_Å²": 25.5, "molecules_in_the_cell": 1, "k_points": "9×9", "energy_of_the_equation_per_molecule_eV": {"rev-vdW-DF2": -2.75, "r²SCAN+rVV10": -2.92, "optB88-vdW": -3.06, "BEEF-vdW": -2.11}, "energy_per_area_in_rev-vdW-DF2_eV_per_nm²": -10.8, "change_of_work_function_eV": {"rev-vdW-DF2": -2.93, "r²SCAN+rVV10": -2.94, "optB88-vdW": -2.88, "BEEF-vdW": -2.75}, "work_function_of_the_clean_slab_eV": {"rev-vdW-DF2": 5.78, "r²SCAN+rVV10": 5.63, "optB88-vdW": 5.76, "BEEF-vdW": 5.72}, "tilt_of_each_tail_degrees": [47], "thickness_Å": 12.2, "gauche_bonds_within_the_cell's_tails": 0, "each_molecule's_bonds_to_the_face_Å": ["S–Ir 2.34, S–Ir 2.35, S–Ir 2.98"], "packings_relaxed_with_the_potential": 58, "DFT's_other_packings_above_it_eV_per_molecule": [0.02, 0.08]}], "between_the_densities": {"molecules_per_nm²_with_the_lowest_energy_per_molecule": {"rev-vdW-DF2": 3.93, "r²SCAN+rVV10": 3.93, "optB88-vdW": 3.93, "BEEF-vdW": 5.24}, "one_density_is_within_0.05_eV_of_the_lowest_in_every_method": true, "energy_of_each_added_molecule_eV": {"from 3.93 to 4.49 per nm²": {"rev-vdW-DF2": -2.5, "r²SCAN+rVV10": -2.7, "optB88-vdW": -2.8, "BEEF-vdW": -2.0}, "from 4.49 to 5.24 per nm²": {"rev-vdW-DF2": -1.4, "r²SCAN+rVV10": -1.2, "optB88-vdW": -1.6, "BEEF-vdW": -2.3}}, "note": "An added molecule's energy is a small difference between two layers, which magnifies their errors several times."}, "structure_of_one_layer": {"molecules_per_nm²": 4.49, "cell_Å": [[-9.488, -2.348, 0.0], [0.0, -4.695, 0.0], [0.0, 0.0, 42.0]], "atoms_Å": ["Ir -2.71 -3.13 1.00 held", "Ir -1.36 -3.91 3.21 held", "Ir -0.00 -4.71 5.45", "Ir -8.14 -3.13 7.71", "Ir 0.00 -3.13 1.00 held", "Ir -8.13 -6.26 3.21 held", "Ir -6.79 -2.33 5.44", "Ir -5.39 -3.10 7.57", "Ir -1.36 -0.78 1.00 held", "Ir 0.00 -1.57 3.21 held", "Ir -8.14 -4.70 5.41", "Ir -6.75 -5.47 7.71", "Ir -6.78 -5.48 1.00 held", "Ir -5.42 -1.57 3.21 held", "Ir -4.06 -2.34 5.41", "Ir -2.72 -3.13 7.70", "Ir -8.13 -3.13 1.00 held", "Ir -6.78 -3.91 3.21 held", "Ir -5.43 -4.69 5.41", "Ir -4.09 -5.45 7.59", "Ir -5.42 -3.13 1.00 held", "Ir -4.07 -3.91 3.21 held", "Ir -2.70 -4.68 5.44", "Ir -1.34 -0.80 7.73", "Ir -4.07 -5.48 1.00 held", "Ir -2.71 -1.57 3.21 held", "Ir -1.36 -2.35 5.42", "Ir -0.00 -3.18 7.59", "S -2.30 -1.87 9.63", "C -1.17 -2.86 10.71", "C -0.56 -2.05 11.84", "C 0.33 -2.93 12.72", "C 1.08 -2.15 13.80", "C 1.94 -3.05 14.68", "C 2.70 -2.28 15.77", "C 3.55 -3.18 16.67", "C 4.27 -2.41 17.77", "C 5.12 -3.31 18.68", "C 5.85 -2.54 19.78", "C 6.78 -3.43 20.61", "N 7.57 -2.77 21.65", "H -0.39 -3.33 10.08", "H -1.82 -3.68 11.08", "H 0.03 -1.22 11.41", "H -1.36 -1.58 12.45", "H -0.29 -3.72 13.19", "H 1.05 -3.46 12.07", "H 1.71 -1.38 13.32", "H 0.36 -1.60 14.43", "H 1.31 -3.82 15.15", "H 2.67 -3.60 14.05", "H 1.97 -1.73 16.39", "H 3.34 -1.51 15.30", "H 4.29 -3.72 16.05", "H 2.90 -3.96 17.12", "H 4.92 -1.64 17.32", "H 3.54 -1.86 18.39", "H 5.86 -3.85 18.06", "H 4.48 -4.09 19.14", "H 5.12 -2.03 20.44", "H 6.46 -1.73 19.32", "H 7.48 -3.94 19.92", "H 6.19 -4.23 21.09", "H 8.02 -1.93 21.28", "H 6.96 -2.45 22.41", "S -7.49 -4.34 9.62", "C -6.21 -3.43 10.59", "C -5.38 -4.35 11.47", "C -4.61 -3.55 12.52", "C -3.75 -4.42 13.43", "C -3.04 -3.63 14.53", "C -2.18 -4.49 15.45", "C -1.46 -3.70 16.54", "C -0.59 -4.58 17.44", "C 0.14 -3.80 18.54", "C 1.03 -4.68 19.42", "C 1.76 -3.90 20.50", "N 2.65 -4.79 21.26", "H -6.81 -2.72 11.19", "H -5.57 -2.83 9.91", "H -6.04 -5.09 11.98", "H -4.69 -4.93 10.83", "H -3.97 -2.80 12.00", "H -5.32 -2.97 13.13", "H -4.38 -5.20 13.89", "H -3.00 -4.96 12.82", "H -2.42 -2.84 14.07", "H -3.80 -3.09 15.14", "H -1.43 -5.04 14.84", "H -2.81 -5.28 15.91", "H -2.21 -3.17 17.16", "H -0.83 -2.92 16.08", "H -1.22 -5.37 17.90", "H 0.15 -5.12 16.82", "H -0.60 -3.27 19.16", "H 0.76 -3.01 18.07", "H 1.77 -5.20 18.79", "H 0.41 -5.48 19.89", "H 1.01 -3.38 21.14", "H 2.38 -3.12 20.04", "H 3.16 -4.26 21.97", "H 2.10 -5.50 21.76"]}, "run_times": ["rev-vdW-DF2 relaxation of a molecule in VASP, with the learned potential PET-MAD-S choosing the steps, 3 runs (38 atoms): 354 to 620 s each on 32 vCPUs (AMD EPYC, Intel Xeon).", "single points of a molecule in VASP, in rev-vdW-DF2, optB88-vdW, BEEF-vdW (38 atoms): 423 s on 32 vCPUs (AMD EPYC).", "single points of a molecule in VASP, in r²SCAN+rVV10 (38 atoms): 360 s on 32 vCPUs (AMD EPYC).", "rev-vdW-DF2 relaxation of a molecule in VASP, with the learned potential PET-MAD-S choosing the steps (2 atoms): 160 s on 8 vCPUs (AMD EPYC).", "single points of a molecule in VASP, in rev-vdW-DF2, optB88-vdW, BEEF-vdW (2 atoms): 206 s on 8 vCPUs (AMD EPYC).", "single points of a molecule in VASP, in r²SCAN+rVV10 (2 atoms): 183 s on 8 vCPUs (AMD EPYC).", "search over packings with the learned potential PET-MAD-S and D3, 2 runs (49 to 53 atoms): 170 to 197 s each on 16 vCPUs (AMD EPYC).", "rev-vdW-DF2 relaxation in VASP, with the learned potential PET-MAD-S choosing the steps, 10 runs (12 to 49 atoms): 646 to 4,936 s each on 16 vCPUs (AMD EPYC, Intel Xeon).", "single points in VASP, in rev-vdW-DF2, optB88-vdW, BEEF-vdW, 5 runs (12 to 49 atoms): 1,481 to 3,554 s each on 16 vCPUs (AMD EPYC, Intel Xeon).", "single points in VASP, in r²SCAN+rVV10, 6 runs (12 to 102 atoms): 1,293 to 5,506 s each on 32 vCPUs (AMD EPYC, Intel Xeon).", "single points in VASP, in rev-vdW-DF2, with spin (49 atoms): 1,139 s on 16 vCPUs (AMD EPYC).", "search over packings with the learned potential PET-MAD-S and D3 (102 atoms): 375 s on 32 vCPUs (Intel Xeon).", "rev-vdW-DF2 relaxation in VASP, with the learned potential PET-MAD-S choosing the steps, 6 runs (53 to 102 atoms): 741 to 3,766 s each on 32 vCPUs (AMD EPYC, Intel Xeon).", "single points in VASP, in rev-vdW-DF2, optB88-vdW, BEEF-vdW, 3 runs (53 to 102 atoms): 1,290 to 4,333 s each on 32 vCPUs (AMD EPYC).", "single points in VASP, in rev-vdW-DF2, with spin, 2 runs (53 to 102 atoms): 1,143 to 1,916 s each on 32 vCPUs (AMD EPYC, Intel Xeon)."]}